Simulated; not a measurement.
{"material": "P4₁2₁2 SiO₂(001) on Cmc2₁ K₂S₃(010)", "family": "junctions of semiconductors and insulators", "design": {"substrate": "K2S3", "film": "SiO2 P4_12_12", "fit": 1}, "method": "One abrupt interface between two stoichiometric slabs in vacuum, at 0 K, with the film strained to the substrate. Indices are on the axes of each space group's standard setting. Each crystal was relaxed beforehand in r²SCAN+rVV10 in VASP. The learned potential PET-MAD ranked its faces and endings, and with D3 chose the arrangement, and but for magnetic metals and some other magnets set the film's thinning and inner displacements and each slab's far face, which DFT holds as they are. r²SCAN+rVV10 in our DFT code (PAW, 480 eV, dipole correction) relaxed up to 6 Å on each side of the interface, and the same atoms of each slab alone, for up to three pairs of endings. The values are those of the pair with the highest work of separation less the cost of its two cuts, which is the potential's less what the bare slabs gain in DFT. Band edges are those of the unstrained bulk crystals in HSE06, plus any spin–orbit shift from r²SCAN in VASP, lined up by the atoms' potentials in each slab's middle, and followed to the interface along any field there.", "check_against_measurements": {"summary": "The valence offsets were compared with published measurements on 103 pairs, whatever face was measured, and the conduction offsets on 40, many of them derived from measured gaps. They were 0.91 and 0.93 eV off (root mean square). Half of the valence offsets were within 0.38 eV, but 19 missed by over 1 eV, and the worst by 3.9 eV. Sorted afterwards, those with a face that is said to be made neutral by a partly filled plane, or with a warning of a field, did no better than predicting no change, and those with a gap of over 6 eV were about 1.2 eV off. The work and the dipole are unchecked. About a fifth of the library was added after this comparison: most of its magnets, ordered alloys and semimetals, every crystal of over 24 atoms, and those with Pr, Nd or a noble gas.", "properties": {"valence offset": {"bar": "missed, with a mean error in a change of 0.92 eV, against a bar of 0.35 and 1.76 for predicting no change", "least_change_taken_as_resolved": "0.95 eV"}, "conduction offset": {"bar": "missed, with a mean error in a change of 0.70 eV, against a bar of 0.35 and 1.42 for predicting no change", "least_change_taken_as_resolved": "0.95 eV"}}}, "warnings": ["Nothing tests how far the two crystals would react in time, or whether this interface could be grown. Other faces, endings or oxygen contents can give very different values."], "caution": "Some of these results are doubtful; see the notes after them.", "substrate": {"formula": "K2S3", "space_group": "Cmc2_1", "lattice_lengths_A": [7.272, 9.871, 7.346], "face": "(010)", "cells_in_the_ending": 1, "outer_planes_before_relaxing": "S, S₂ at 0.5 Å, K₂ at 1.1 Å, K₂ at 2.9 Å", "on_the_relaxed_bare_face": "each element's outermost atom lies at a depth of 0.0 Å for S and 0.8 Å for K", "hse06_gap_eV": 2.37, "r2scan_rvv10_gap_without_spin_orbit_coupling_eV": 1.57, "spin_orbit_coupling_included": false, "bare_ionisation_energy_eV": 5.43, "bare_electron_affinity_eV": 3.07}, "film": {"formula": "SiO2", "space_group": "P4_12_12", "lattice_lengths_A": [4.954, 4.954, 6.855], "face": "(001)", "cells_in_the_ending": 1, "outer_planes_before_relaxing": "O, Si at 1.3 Å, O at 1.7 Å, O at 2.5 Å", "on_the_relaxed_bare_face": "each element's outermost atom lies at a depth of 0.0 Å for O and 1.2 Å for Si", "note": "The lattice lengths are the unstrained crystal's, and the bare levels the strained film's.", "hse06_gap_eV": 7.56, "r2scan_rvv10_gap_without_spin_orbit_coupling_eV": 6.27, "spin_orbit_coupling_included": false, "bare_ionisation_energy_eV": 9.31, "bare_electron_affinity_eV": 1.76}, "fit": "2 cells of SiO₂(001) on 1 of K₂S₃(010), with [1-10] along [100], in 53.4 Å² and 106 atoms; the film is strained by +4.9% and +3.8% in the plane and −2.1% along its normal", "values": {"valence_offset_eV": -3.69, "conduction_offset_eV": 1.5, "work_of_separation_J_per_m2": 0.66, "shortest_distance_across_A": 2.15, "interface_dipole_eV": 0.19, "alignment": "straddling (type I), with the lower conduction edge in K₂S₃ and the higher valence edge in K₂S₃"}, "standard_errors": {}, "definitions": {"valence_offset_eV": "The film's valence edge less the substrate's.", "conduction_offset_eV": "The film's conduction edge less the substrate's.", "work_of_separation_J_per_m2": "The energy to part the interface into two relaxed slabs, with the film still strained.", "shortest_distance_across_A": "The shortest distance between an atom of the substrate and one of the film.", "interface_dipole_eV": "How far joining raises the film's levels against the substrate's, from where a common vacuum level puts them."}, "search": ["the learned potential PET-MAD, with D3's dispersion, relaxed 64 placings of 4 pairs of endings, and has a work of separation of 0.73 J/m² for this one", "K₂S₃ ends, before relaxing and in one cell of its face, in S, S₂ at 0.5 Å, K₂ at 1.1 Å, K₂ at 2.9 Å", "SiO₂ ends, before relaxing and in one cell of its face, in O, Si at 1.3 Å, O at 1.7 Å, O at 2.5 Å", "SiO₂ is chiral, and the search may have laid it in either hand"], "other_endings": ["in the same DFT with SiO₂ ending in O, Si at 0.4 Å, O at 0.9 Å, O at 1.7 Å, which ranks 0.16 J/m² behind: valence offset −3.68 eV, conduction offset +1.51 eV, dipole +0.20 eV and work of separation 0.69 J/m², with a bare ionisation energy of 9.31 eV for SiO₂ and Si–S nearest across (its joined cell's furthest atom, of O, moved 2.96 Å; less sure, for a rearranged joined cell and a rearranged bare slab)", "in the same DFT with K₂S₃ ending in K, K at 0.3 Å, S₂ at 0.8 Å, S at 1.3 Å and SiO₂ ending in O, Si at 0.4 Å, O at 0.9 Å, O at 1.7 Å, which ranks 0.39 J/m² behind: valence offset −3.21 eV, conduction offset +1.98 eV, dipole +2.47 eV and work of separation 0.45 J/m², with a bare ionisation energy of 3.63 eV for K₂S₃, a bare ionisation energy of 9.31 eV for SiO₂ and Si–S nearest across (its joined cell's furthest atom, of O, moved 2.67 Å; less sure, for a rearranged joined cell and a rearranged bare slab)"], "bonding": "shortest distance across 2.15 Å (Si–S, the film's atom first); contacts within 1.17 times their covalent radii and 0.7 Å of both atoms' shortest: Si–S 1.9 per nm² at 2.15 Å, O–K 7.5 per nm² at 2.55–2.95 Å, Si–K 1.9 per nm² at 3.35 Å", "structure": {"cell_A": [[7.272, 0.0, 0.0], [0.0, 7.346, 0.0], [0.0, 0.0, 51.2]], "symbols": "S S S K K K K S S S S S S K K K K S S S S S S K K K K S S S S S S K K K K S S S O Si O O Si O O Si O O Si O O Si O O Si O O Si O O Si O O Si O O Si O O Si O O Si O O Si O O Si O O Si O O Si O O Si O O Si O O Si O O Si O O Si O O Si O", "substrate_atoms": 40, "positions_from_the_learned_potential_A": [[0.01, 2.17, 6.83], [1.71, 1.09, 7.36], [5.56, 1.12, 7.35], [7.27, 5.8, 7.64], [3.62, 3.39, 8.26], [3.64, 7.34, 9.68], [0.0, 2.01, 9.89], [5.59, 4.85, 10.32], [1.67, 4.85, 10.33], [7.27, 6.01, 10.79], [3.63, 2.37, 11.74], [5.3, 1.19, 12.19], [1.97, 1.19, 12.19], [3.64, 5.72, 12.74], [0.0, 3.68, 13.04], [0.0, 0.01, 14.51], [3.64, 2.04, 14.81], [1.97, 4.86, 15.35], [5.3, 4.86, 15.35], [3.64, 6.04, 15.81], [0.0, 2.36, 16.68], [1.66, 1.19, 17.13], [5.61, 1.19, 17.13], [0.0, 5.72, 17.68], [3.64, 3.68, 17.97], [3.64, 0.01, 19.44], [0.0, 2.04, 19.74], [5.61, 4.86, 20.29], [1.66, 4.86, 20.29], [7.27, 6.03, 20.75], [3.62, 2.38, 21.67], [5.28, 1.15, 22.02], [1.94, 1.23, 22.12], [3.64, 5.79, 22.48], [7.08, 3.59, 23.07], [0.22, 0.13, 24.68], [4.06, 2.21, 24.87], [1.96, 4.74, 25.2], [5.25, 5.34, 25.09], [3.47, 6.25, 25.44], [0.81, 3.2, 44.37], [1.67, 2.18, 43.65], [4.91, 4.34, 43.31], [3.1, 2.44, 42.97], [3.95, 3.6, 42.24], [2.94, 4.7, 41.63], [4.82, 2.92, 41.08], [2.37, 5.68, 40.49], [7.19, 3.0, 39.99], [1.79, 4.78, 39.28], [0.84, 3.56, 38.79], [1.79, 2.34, 38.31], [7.18, 4.11, 37.6], [2.32, 1.39, 37.12], [4.75, 4.1, 36.63], [2.86, 2.34, 35.92], [3.8, 3.56, 35.44], [2.85, 4.78, 34.96], [4.74, 3.01, 34.24], [2.32, 5.73, 33.76], [7.17, 3.02, 33.28], [1.79, 4.78, 32.56], [0.84, 3.56, 32.08], [1.77, 2.37, 31.48], [7.19, 4.18, 30.88], [2.4, 1.41, 30.34], [4.81, 4.23, 29.8], [3.12, 2.25, 29.17], [4.0, 3.49, 28.64], [2.89, 4.52, 28.04], [5.02, 2.97, 27.49], [1.48, 4.77, 27.31], [0.34, 3.69, 27.66], [4.45, 6.87, 44.37], [5.31, 5.85, 43.65], [1.28, 0.66, 43.31], [6.73, 6.11, 42.97], [0.31, 7.27, 42.24], [6.58, 1.02, 41.63], [1.18, 6.59, 41.08], [6.01, 2.01, 40.49], [3.55, 6.67, 39.99], [5.43, 1.11, 39.28], [4.48, 7.23, 38.79], [5.43, 6.01, 38.31], [3.54, 0.43, 37.6], [5.96, 5.06, 37.12], [1.11, 0.43, 36.63], [6.49, 6.01, 35.92], [0.17, 7.23, 35.44], [6.49, 1.11, 34.96], [1.1, 6.69, 34.24], [5.96, 2.06, 33.76], [3.54, 6.69, 33.28], [5.43, 1.11, 32.56], [4.48, 7.23, 32.08], [5.41, 5.99, 31.64], [3.53, 0.4, 30.9], [5.99, 5.15, 30.4], [1.23, 0.49, 29.72], [6.44, 6.25, 29.29], [0.23, 7.25, 28.61], [6.83, 1.13, 27.81], [1.03, 6.31, 27.53], [6.56, 2.56, 27.04], [6.68, 2.41, 25.48]], "relaxed_positions_A": [[0.01, 2.17, 6.83], [1.71, 1.09, 7.36], [5.56, 1.12, 7.35], [7.27, 5.8, 7.64], [3.62, 3.39, 8.26], [3.64, 7.34, 9.68], [0.0, 2.01, 9.89], [5.59, 4.85, 10.32], [1.67, 4.85, 10.33], [7.27, 6.01, 10.79], [3.63, 2.37, 11.74], [5.3, 1.19, 12.19], [1.97, 1.19, 12.19], [3.64, 5.72, 12.74], [0.0, 3.68, 13.04], [0.0, 0.01, 14.51], [3.64, 2.04, 14.81], [1.97, 4.86, 15.35], [5.3, 4.86, 15.35], [3.64, 6.04, 15.81], [0.0, 2.36, 16.68], [1.66, 1.19, 17.13], [5.61, 1.19, 17.13], [0.0, 5.72, 17.68], [3.64, 3.68, 17.97], [3.64, 0.01, 19.44], [0.0, 2.04, 19.74], [5.61, 4.86, 20.29], [1.66, 4.86, 20.29], [7.27, 6.04, 20.75], [3.65, 2.4, 21.69], [5.29, 1.14, 22.04], [1.96, 1.26, 22.17], [3.65, 5.8, 22.46], [7.06, 3.62, 23.01], [0.14, 0.16, 24.54], [4.06, 2.22, 24.84], [1.89, 4.76, 25.18], [5.2, 5.35, 25.19], [3.41, 6.26, 25.41], [0.79, 3.19, 44.38], [1.65, 2.17, 43.66], [4.89, 4.33, 43.32], [3.07, 2.43, 42.98], [3.93, 3.59, 42.26], [2.92, 4.69, 41.64], [4.8, 2.91, 41.09], [2.35, 5.67, 40.51], [7.17, 2.99, 40.01], [1.77, 4.77, 39.29], [0.82, 3.55, 38.81], [1.77, 2.33, 38.33], [7.15, 4.1, 37.61], [2.3, 1.38, 37.13], [4.72, 4.09, 36.65], [2.83, 2.33, 35.94], [3.78, 3.55, 35.45], [2.83, 4.77, 34.97], [4.72, 3.0, 34.26], [2.3, 5.72, 33.78], [7.15, 3.01, 33.3], [1.77, 4.77, 32.58], [0.82, 3.55, 32.1], [1.75, 2.36, 31.51], [7.16, 4.17, 30.91], [2.38, 1.4, 30.36], [4.78, 4.23, 29.82], [3.1, 2.25, 29.21], [3.99, 3.48, 28.64], [2.89, 4.48, 28.01], [5.03, 2.93, 27.53], [1.47, 4.75, 27.29], [0.35, 3.65, 27.67], [4.43, 6.86, 44.38], [5.28, 5.84, 43.66], [1.26, 0.65, 43.32], [6.71, 6.1, 42.98], [0.29, 7.26, 42.26], [6.56, 1.01, 41.64], [1.16, 6.58, 41.09], [5.99, 2.0, 40.51], [3.53, 6.66, 40.01], [5.41, 1.1, 39.29], [4.46, 7.22, 38.81], [5.41, 6.0, 38.33], [3.52, 0.42, 37.61], [5.94, 5.05, 37.13], [1.09, 0.42, 36.65], [6.47, 6.0, 35.94], [0.14, 7.22, 35.45], [6.47, 1.1, 34.97], [1.08, 6.68, 34.26], [5.94, 2.05, 33.78], [3.51, 6.68, 33.3], [5.41, 1.1, 32.58], [4.46, 7.22, 32.1], [5.39, 5.98, 31.68], [3.5, 0.4, 30.92], [5.97, 5.15, 30.42], [1.2, 0.48, 29.76], [6.41, 6.25, 29.33], [0.22, 7.23, 28.63], [6.84, 1.1, 27.81], [1.03, 6.27, 27.59], [6.56, 2.54, 27.05], [6.66, 2.4, 25.49]], "largest_force_eV_per_A": 0.056}, "notes_on_the_results": {"warnings": ["The joined cell has rearranged, moving an atom of O in SiO₂ by 2.6 Å, and another search could end elsewhere.", "Alone, the slab of SiO₂ has rearranged, moving an atom of O by 2.7 Å. Its bare levels are that slab's, and the work is measured against it."]}, "run_times": ["structure search with the learned potential PET-MAD and D3 (106 atoms): 504 s on 16 vCPUs (AMD EPYC).", "r²SCAN+rVV10 potentials and edges of a bulk crystal in our DFT code, 2 runs (10 to 12 atoms): 4 to 6 s each on 16 vCPUs (AMD EPYC).", "HSE06 band edges of a bulk crystal in our DFT code, 2 runs (10 to 12 atoms): 8 to 12 s each on 16 vCPUs (AMD EPYC).", "r²SCAN+rVV10 relaxation of a slab in our DFT code, 7 runs (40 to 106 atoms): 37 to 180 s each on 16 vCPUs (AMD EPYC, Intel Xeon).", "r²SCAN+rVV10 single point of a slab in our DFT code, 7 runs (40 to 106 atoms): 31 to 114 s each on 16 vCPUs (AMD EPYC, Intel Xeon)."]}